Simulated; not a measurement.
{"material": "P4/nmm HfSiS(001) on Pca2₁ ZrO₂(100)", "family": "metals on semiconductors and insulators", "design": {"substrate": "ZrO2 Pca2_1", "film": "HfSiS", "fit": 1}, "method": "One abrupt interface between two stoichiometric slabs in vacuum, at 0 K, with the film strained to the substrate. Indices are on the axes of each space group's standard setting. Each crystal was relaxed beforehand in r²SCAN+rVV10 in VASP. The learned potential PET-MAD ranked its faces and endings, and with D3 chose the arrangement, and but for magnetic metals and some other magnets set the film's thinning and inner displacements and each slab's far face, which DFT holds as they are. r²SCAN+rVV10 in our DFT code (PAW, 480 eV, dipole correction) relaxed up to 6 Å on each side of the interface, and the same atoms of each slab alone, for up to three pairs of endings. The values are those of the pair with the highest work of separation less the cost of its two cuts, which is the potential's less what the bare slabs gain in DFT. Band edges are those of the unstrained bulk crystals in HSE06, plus any spin–orbit shift from r²SCAN in VASP, lined up by the atoms' potentials in each slab's middle, and followed to the interface along any field there.", "check_against_measurements": {"summary": "The barriers were compared with published measurements on 249 pairs, whatever face was measured and with a pair's two barriers related by its measured gap, and were 0.45 eV off for electrons and 0.53 for holes (root mean square), with the largest misses on wide gaps. Their differences between two substrates under one metal beat predicting none, though for electrons only narrowly without the gaps of over 5 eV, but those between two metals on one substrate didn't: they were 0.44 eV off against 0.38, though 70% of those measured at 0.2 eV or more had the right sign. The works were compared with those of 62 pairs, mostly from liquid drops on ceramics or glass and then raised by 28% (the median by which the solid metals' calculated surface energies exceed their liquids' measured surface tensions), and were 0.76 J/m² too high on average, most of all on nitrides, SiC and diamond, and their differences were worse than predicting none (1.04 against 0.54 J/m²). The dipole is unchecked. Where two metals' barriers were calculated to differ by 0.65 eV or more, the measured difference was typically a third of that, so a ranking of metals is the calculation's, and may not hold in real contacts. The 25 electron barriers that were calculated at 0.6 eV or less, with 1.5 eV or more for holes, were 0.5 eV too low on average. About a fifth of the library was added after this comparison: most of its magnets, ordered alloys and semimetals, every crystal of over 24 atoms, and those with Pr, Nd or a noble gas. Eleven electron barriers with those metals, seven of them Cr's, were then 0.77 eV off, or 0.43 without Cr on BN, which was 2.2 eV too low. Three more were stopped unfinished.", "properties": {"electron barrier": {"bar": "missed, with an error in a change of substrate of 0.63 eV, against a bar of 0.40 and 1.31 for predicting no change", "least_change_taken_as_resolved": "0.65 eV"}, "hole barrier": {"bar": "missed, with an error in a change of substrate of 0.80 eV, against a bar of 0.40 and 1.71 for predicting no change", "least_change_taken_as_resolved": "0.8 eV"}}, "failed": {"a barrier's change between two metals on one substrate": "an error of 0.44 eV, against a bar of 0.40 and 0.38 for predicting no change", "work of separation": "an error in a change of 1.04 J/m², against a bar of 0.45 and 0.54 for predicting no change"}}, "known_limit": "Against measurements of liquid metals on crystals with a gap, this method's works of separation did worse than predicting no change. They are those of ideal, clean faces, and can be many times the measured ones, above all on diamond, SiC and nitrides.", "warnings": ["Nothing tests how far the two crystals would react in time, or whether this interface could be grown. Other faces, endings or oxygen contents can give very different values."], "caution": "Some of these results are doubtful; see the notes after them.", "substrate": {"formula": "ZrO2", "space_group": "Pca2_1", "lattice_lengths_A": [5.272, 5.064, 5.085], "face": "(100)", "cells_in_the_ending": 1, "outer_planes_before_relaxing": "O, O at 0.5 Å, Zr at 1.1 Å, Zr at 1.4 Å (the cut goes through a plane of O₂, and leaves it partly filled, with O)", "on_the_relaxed_bare_face": "each element's outermost atom lies at a depth of 0.0 Å for O and 0.9 Å for Zr", "hse06_gap_eV": 5.5, "r2scan_rvv10_gap_without_spin_orbit_coupling_eV": 4.39, "spin_orbit_coupling_included": true, "bare_ionisation_energy_eV": 8.55, "bare_electron_affinity_eV": 3.05}, "film": {"formula": "HfSiS", "space_group": "P4/nmm", "lattice_lengths_A": [3.515, 3.515, 7.999], "face": "(001)", "cells_in_the_ending": 1, "outer_planes_before_relaxing": "S, Hf at 0.9 Å", "on_the_relaxed_bare_face": "each element's outermost atom lies at a depth of 0.0 Å for S, 1.0 Å for Hf and 3.1 Å for Si", "note": "The lattice lengths are the unstrained crystal's, and the bare levels the strained film's.", "bare_work_function_eV": 4.77}, "fit": "2 cells of HfSiS(001) on 1 of ZrO₂(100), with [1-10] along [010], in 25.8 Å² and 66 atoms; the film is strained by +2.3% and +1.9% in the plane and −1.2% along its normal", "values": {"electron_barrier_eV": 1.09, "hole_barrier_eV": 4.41, "work_of_separation_J_per_m2": 1.95, "shortest_distance_across_A": 2.17, "interface_dipole_eV": 0.63}, "standard_errors": {}, "definitions": {"electron_barrier_eV": "The substrate's conduction edge less the Fermi level.", "hole_barrier_eV": "The Fermi level less the substrate's valence edge.", "work_of_separation_J_per_m2": "The energy to part the interface into two relaxed slabs, with the film still strained.", "shortest_distance_across_A": "The shortest distance between an atom of the substrate and one of the film.", "interface_dipole_eV": "How far joining raises the film's levels against the substrate's, from where a common vacuum level puts them."}, "search": ["the learned potential PET-MAD, with D3's dispersion, relaxed 32 placings, and has a work of separation of 2.09 J/m² for this one", "ZrO₂ ends, before relaxing and in one cell of its face, in O, O at 0.5 Å, Zr at 1.1 Å, Zr at 1.4 Å (the cut goes through a plane of O₂, and leaves it partly filled, with O)", "HfSiS ends, before relaxing and in one cell of its face, in S, Hf at 0.9 Å"], "other_endings": [], "bonding": "shortest distance across 2.17 Å (Hf–O, the film's atom first); contacts within 1.17 times their covalent radii and 0.7 Å of both atoms' shortest: Hf–O 7.8 per nm² at 2.17–2.25 Å, S–Zr 15.5 per nm² at 2.81–3.14 Å", "structure": {"cell_A": [[5.064, 0.0, 0.0], [0.0, 5.085, 0.0], [0.0, 0.0, 48.0]], "symbols": "O O Zr Zr O O O O Zr Zr O O O O Zr Zr O O O O Zr Zr O O O O Zr Zr O O O O Zr Zr O O O O Zr Zr O O S Hf Si Si Hf S S Hf Si Si Hf S S Hf Si Si Hf S S Hf Si Si Hf S", "substrate_atoms": 42, "positions_from_the_learned_potential_A": [[0.03, 3.84, 7.44], [2.51, 1.14, 7.62], [1.22, 2.55, 8.38], [3.83, 5.04, 8.54], [2.74, 3.48, 9.24], [0.1, 1.27, 9.5], [0.11, 3.8, 10.03], [2.77, 0.86, 10.36], [3.85, 2.54, 10.98], [1.19, 5.06, 11.27], [2.21, 3.31, 11.86], [4.89, 1.26, 12.28], [4.88, 3.8, 12.6], [2.17, 0.71, 13.08], [1.18, 2.55, 13.61], [3.88, 0.01, 13.94], [2.89, 3.25, 14.47], [0.19, 1.27, 15.0], [0.19, 3.81, 15.18], [2.89, 0.71, 15.71], [3.88, 2.55, 16.25], [1.18, 0.01, 16.57], [2.17, 3.25, 17.11], [4.87, 1.27, 17.64], [4.87, 3.81, 17.82], [2.17, 0.71, 18.35], [1.18, 2.55, 18.88], [3.88, 0.01, 19.21], [2.89, 3.25, 19.74], [0.18, 1.26, 20.26], [0.18, 3.8, 20.54], [2.85, 0.77, 20.97], [3.86, 2.54, 21.53], [1.18, 0.03, 21.82], [2.29, 3.42, 22.51], [4.92, 1.28, 22.83], [4.93, 3.81, 23.25], [2.27, 0.93, 23.55], [1.21, 2.53, 24.22], [3.81, 0.01, 24.39], [2.61, 3.63, 25.24], [0.05, 1.22, 25.36], [0.08, 1.14, 40.56], [2.61, 1.14, 39.62], [1.35, 2.41, 37.51], [1.35, 4.95, 37.51], [0.08, 1.14, 35.4], [2.61, 1.14, 34.53], [0.08, 1.14, 32.62], [2.61, 1.14, 31.76], [1.35, 2.41, 29.64], [1.35, 4.95, 29.65], [0.08, 1.15, 27.52], [2.61, 1.11, 26.7], [2.61, 3.68, 40.56], [0.08, 3.68, 39.62], [3.88, 4.95, 37.51], [3.88, 2.41, 37.51], [2.61, 3.68, 35.4], [0.08, 3.68, 34.53], [2.61, 3.68, 32.62], [0.08, 3.68, 31.76], [3.88, 4.95, 29.64], [3.88, 2.42, 29.65], [2.61, 3.67, 27.48], [0.08, 3.71, 26.65]], "relaxed_positions_A": [[0.03, 3.84, 7.44], [2.51, 1.14, 7.62], [1.22, 2.55, 8.38], [3.83, 5.04, 8.54], [2.74, 3.48, 9.24], [0.1, 1.27, 9.5], [0.11, 3.8, 10.03], [2.77, 0.86, 10.36], [3.85, 2.54, 10.98], [1.19, 5.06, 11.27], [2.21, 3.31, 11.86], [4.89, 1.26, 12.28], [4.88, 3.8, 12.6], [2.17, 0.71, 13.08], [1.18, 2.55, 13.61], [3.88, 0.01, 13.94], [2.89, 3.25, 14.47], [0.19, 1.27, 15.0], [0.19, 3.81, 15.18], [2.89, 0.71, 15.71], [3.88, 2.55, 16.25], [1.18, 0.01, 16.57], [2.17, 3.25, 17.11], [4.87, 1.27, 17.64], [4.87, 3.81, 17.82], [2.17, 0.71, 18.35], [1.18, 2.55, 18.88], [3.88, 0.01, 19.21], [2.89, 3.25, 19.74], [0.19, 1.26, 20.23], [0.18, 3.8, 20.52], [2.87, 0.76, 20.95], [3.88, 2.53, 21.54], [1.2, 0.01, 21.83], [2.31, 3.42, 22.49], [4.94, 1.27, 22.8], [4.96, 3.8, 23.25], [2.3, 0.93, 23.52], [1.22, 2.51, 24.25], [3.82, -0.0, 24.42], [2.61, 3.63, 25.22], [0.06, 1.21, 25.34], [0.09, 1.13, 40.6], [2.62, 1.13, 39.65], [1.35, 2.4, 37.55], [1.35, 4.94, 37.55], [0.09, 1.13, 35.43], [2.62, 1.13, 34.57], [0.09, 1.13, 32.66], [2.62, 1.13, 31.8], [1.36, 2.41, 29.65], [1.35, 4.94, 29.66], [0.09, 1.15, 27.51], [2.62, 1.11, 26.7], [2.62, 3.67, 40.6], [0.09, 3.67, 39.65], [3.88, 4.95, 37.55], [3.89, 2.4, 37.55], [2.62, 3.67, 35.43], [0.09, 3.67, 34.57], [2.62, 3.67, 32.66], [0.09, 3.67, 31.8], [3.88, 4.94, 29.65], [3.88, 2.41, 29.66], [2.62, 3.66, 27.48], [0.08, 3.71, 26.65]], "largest_force_eV_per_A": 0.044}, "notes_on_the_results": {"warnings": ["ZrO₂'s bare levels, and so the dipole, are those of its partly filled plane, and may be far from a real surface's. So may the line-up, where the crystals hardly bond.", "HfSiS has few states at its Fermi level, which its faces, strain or doping can therefore move, and it's calculated without spin–orbit coupling."]}, "run_times": ["structure search with the learned potential PET-MAD and D3 (66 atoms): 120 s on 16 vCPUs (Intel Xeon).", "r²SCAN+rVV10 potentials and edges of a bulk crystal in our DFT code (12 atoms): 8 s on 16 vCPUs (Intel Xeon).", "HSE06 band edges of a bulk crystal in our DFT code (12 atoms): 8 s on 16 vCPUs (AMD EPYC).", "r²SCAN+rVV10 relaxation of a slab in our DFT code, 3 runs (24 to 66 atoms): 55 to 189 s each on 16 vCPUs (AMD EPYC, Intel Xeon).", "r²SCAN+rVV10 single point of a slab in our DFT code (66 atoms): 200 s on 60 vCPUs (Intel Xeon).", "r²SCAN+rVV10 single point of a slab in our DFT code, 2 runs (24 to 42 atoms): 29 to 179 s each on 16 vCPUs (AMD EPYC, Intel Xeon)."]}